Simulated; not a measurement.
{"property": "energy of slip along a plane", "host": "BN", "host_structure": "zinc-blende", "slip": "slip by 1/2[1 -1 0] on (1 1 1), in the shuffle set", "condition": "10×10²⁰ free electrons per cm³", "series": ["The slip by 1/2[1 -1 0] on (1 1 1), in the shuffle set in zinc-blende BN, by free carriers"], "definition": "It's the generalised stacking-fault energy: the excess over the perfect crystal, for each unit of area, as the crystal above a plane slips on that below. Its highest value is the unstable fault energy, and isn't a dislocation's Peierls barrier. On the straight path the atoms and the cell relax only along the normal. Its second half mirrors its first. On the free path they also relax sideways, at right angles to the vector. No atom relaxes along the vector, and the plane keeps its smallest cell, so a lower route may exist. The carriers have a uniform background of opposite charge in place of dopants, in the neutral crystal's lattice. The smearing weakens their binding, and a deep level can draw only on the carriers of this short cell.", "method": "r²SCAN, with plane waves and PAW, in a leaning periodic cell of 22 atoms with no vacuum, and one slip plane in its 23 Å. The learned potential PET-MAD mapped 99 shifts, up to 0.9 Å to either side of the straight path, in the unstrained neutral crystal. Its lowest route gave the free path's starts. The plane waves faded out smoothly about a cutoff of 510 eV, with Gaussian smearing of 0.1 eV, and energies are taken to zero width. It was relaxed on 14×14×1 k-points, and its energy is on 32×32×2. The DFT code's search for lower electronic states ran on each final structure, and included magnetic ones. HSE06, PBEsol and LDA repeated the highest points as single points on r²SCAN's structures, at 480, 480 and 480 eV. The structures were scaled by 0.999 for PBEsol and 0.992 for LDA, which brings the pure host to that functional's own volume. HSE06 took the coarser mesh, and its energies add r²SCAN's change from that to the finer one. There is no spin–orbit coupling, and no vibration or temperature. Neighbours are listed out to 1.91 Å, or to 1.22 times the nearest one's distance if that is more.", "known_errors": "The energy of slip hasn't been checked against measurements. Cells half as long again moved six curves' tops by 0.3% on average. A search on a wider grid, with about four times the points, found no lower unbroken path for any of 20 curves drawn at random. The effect of strain or of carriers hasn't been checked against measurements.", "geometry_r2SCAN": {"vector_in_the_printed_cells_ang": [1.276, -2.21, 0.0], "its_length_ang": 2.552, "gap_between_the_atomic_planes_ang": 1.563}, "straight_path": {"highest_energy_mJ_per_m2": {"r2SCAN": 6804, "HSE06": 7121, "PBEsol": 6555, "LDA": 6788}, "agreement": "The methods agree on the sign. They span 566, or 8% of their mean size.", "its_share_of_the_vector": 0.5, "steepest_slope_r2SCAN_GPa": 84.99, "curve_r2SCAN": {"share_of_the_vector": [0.1, 0.2, 0.3, 0.4, 0.5], "energy_mJ_per_m2": [591, 2238, 4366, 6104, 6804], "restoring_stress_GPa": [45.68, 79.83, 80.54, 52.01, 0.0], "expansion_along_the_normal_ang": [0.01, 0.06, 0.16, 0.29, 0.36], "largest_moment_muB": [0.0, 0.0, 0.0, 0.0, 0.1], "shortest_distance_across_the_plane_ang": ["B–N 1.59", "B–N 1.68", "B–N 1.87", "B–N 2.10", "B–N 2.29"]}, "at_the_highest_point_r2SCAN": {"on_the_coarser_mesh_mJ_per_m2": 6812, "nearest_inequivalent_atoms": [{"element": "B", "height_ang": -3.02, "neighbours_ang": "3 N at 1.564, 1 N at 1.573", "bader_charge_e": 2.25, "moment_muB": 0.01}, {"element": "N", "height_ang": -1.45, "neighbours_ang": "3 B at 1.556, 1 B at 1.573", "bader_charge_e": -2.34, "moment_muB": 0.02}, {"element": "B", "height_ang": -0.95, "neighbours_ang": "3 N at 1.556", "bader_charge_e": 2.06, "moment_muB": 0.1}, {"element": "N", "height_ang": 0.95, "neighbours_ang": "3 B at 1.545", "bader_charge_e": -2.1, "moment_muB": -0.01}, {"element": "B", "height_ang": 1.41, "neighbours_ang": "3 N at 1.545, 1 N at 1.626", "bader_charge_e": 2.26, "moment_muB": 0.01}, {"element": "N", "height_ang": 3.04, "neighbours_ang": "3 B at 1.554, 1 B at 1.626", "bader_charge_e": -2.25, "moment_muB": 0.0}], "cell_ang": [[2.552, 0.0, 0.0], [1.276, 2.21, 0.0], [0.638, 0.368, 23.284]], "atoms_ang": ["N 3.829 2.210 0.601", "B 1.276 0.737 1.116", "N 1.276 0.737 2.686", "B 2.552 1.474 3.204", "N 2.552 1.474 4.769", "B 3.829 2.210 5.291", "N 3.829 2.210 6.852", "B 1.276 0.737 7.376", "N 1.276 0.737 8.948", "B 2.552 1.474 9.448", "N 0.638 0.368 11.349", "B 1.914 1.105 11.813", "N 1.914 1.105 13.439", "B 3.191 1.842 13.931", "N 3.191 1.842 15.532", "B 0.638 0.368 16.029", "N 0.638 0.368 17.623", "B 1.914 1.105 18.125", "N 1.914 1.105 19.712", "B 3.191 1.842 20.218", "N 3.191 1.842 21.800", "B 0.638 0.368 22.310"]}}, "free_path": {"highest_energy_mJ_per_m2": {"r2SCAN": 6389, "HSE06": 6677, "PBEsol": 6119, "LDA": 6315}, "agreement": "The methods agree on the sign. They span 558, or 9% of their mean size.", "its_share_of_the_vector": 0.5, "curve_r2SCAN": {"share_of_the_vector": [0.1, 0.2, 0.3, 0.4, 0.5, 0.6, 0.7, 0.8, 0.9], "energy_mJ_per_m2": [588, 2190, 4202, 5805, 6389, 5805, 4202, 2190, 588], "restoring_stress_GPa": [45.12, 76.62, 75.34, 45.23, 0.0, -45.23, -75.34, -76.62, -45.12], "expansion_along_the_normal_ang": [0.01, 0.05, 0.15, 0.25, 0.3, 0.25, 0.15, 0.05, 0.01], "move_to_the_side_ang": [-0.03, -0.1, -0.2, -0.3, -0.39, -0.3, -0.2, -0.1, -0.03], "largest_moment_muB": [0.0, 0.0, 0.0, 0.07, 0.1, 0.07, 0.0, 0.0, 0.0], "shortest_distance_across_the_plane_ang": ["B–N 1.59", "B–N 1.68", "B–N 1.86", "B–N 2.08", "B–N 2.28", "B–N 2.08", "B–N 1.86", "B–N 1.68", "B–N 1.59"]}, "at_the_highest_point_r2SCAN": {"on_the_coarser_mesh_mJ_per_m2": 6397, "nearest_inequivalent_atoms": [{"element": "B", "height_ang": -2.99, "neighbours_ang": "3 N at 1.565, 1 N at 1.570", "bader_charge_e": 2.25, "moment_muB": 0.01}, {"element": "N", "height_ang": -1.42, "neighbours_ang": "1 B at 1.534, 2 B at 1.564, 1 B at 1.570", "bader_charge_e": -2.34, "moment_muB": 0.02}, {"element": "B", "height_ang": -0.93, "neighbours_ang": "1 N at 1.534, 2 N at 1.564", "bader_charge_e": 2.08, "moment_muB": 0.1}, {"element": "N", "height_ang": 0.93, "neighbours_ang": "1 B at 1.536, 2 B at 1.554", "bader_charge_e": -2.1, "moment_muB": -0.01}, {"element": "B", "height_ang": 1.4, "neighbours_ang": "1 N at 1.536, 2 N at 1.554, 1 N at 1.619", "bader_charge_e": 2.26, "moment_muB": 0.01}, {"element": "N", "height_ang": 3.02, "neighbours_ang": "3 B at 1.554, 1 B at 1.619", "bader_charge_e": -2.25, "moment_muB": -0.0}], "cell_ang": [[2.552, 0.0, 0.0], [1.276, 2.21, 0.0], [0.297, 0.172, 23.228]], "atoms_ang": ["N 3.931 2.270 0.632", "B 1.379 0.796 1.148", "N 1.379 0.796 2.716", "B 2.655 1.533 3.236", "N 2.655 1.533 4.799", "B 3.931 2.270 5.322", "N 3.931 2.269 6.882", "B 1.378 0.795 7.408", "N 1.363 0.787 8.977", "B 2.621 1.513 9.469", "N 0.410 0.237 11.322", "B 1.676 0.967 11.796", "N 1.677 0.969 13.416", "B 2.953 1.705 13.909", "N 2.953 1.705 15.508", "B 0.401 0.231 16.007", "N 0.401 0.231 17.599", "B 1.677 0.968 18.102", "N 1.677 0.968 19.688", "B 2.953 1.705 20.195", "N 2.953 1.705 21.775", "B 0.400 0.231 22.286"]}}, "perfect_crystal_r2SCAN": {"space_group": "F-43m (216)", "unstrained_cell_to_which_the_indices_refer": {"a_ang": 3.61, "b_ang": 3.61, "c_ang": 3.61, "alpha": 90.0, "beta": 90.0, "gamma": 90.0}, "bulk_modulus_at_fixed_shape_and_sites_GPa": 391, "unstrained_gap_eV": 5.0, "atoms": [{"element": "N", "neighbours_ang": "4 B at 1.563", "bader_charge_e": -2.27}, {"element": "B", "neighbours_ang": "4 N at 1.563", "bader_charge_e": 2.26}]}, "run_times": ["r²SCAN relaxation of the perfect crystal, in the DFT code (2 atoms): 6 s on 8 vCPUs (AMD EPYC).", "a search of paths of slip on the learned potential PET-MAD (12 atoms): 26 s on 16 vCPUs (AMD EPYC).", "r²SCAN single points of the perfect crystal, in the DFT code (22 atoms): 136 s on 8 vCPUs (Intel Xeon).", "r²SCAN relaxations and single points along a slip, in the DFT code, 3 runs (22 atoms): 750 to 4,402 s each on 16 vCPUs (AMD EPYC 9755, Intel Xeon).", "HSE06 single points on r²SCAN's structures, in the DFT code (22 atoms): 459 s on 16 vCPUs (AMD EPYC 9755).", "PBEsol search for the perfect crystal's volume, in the DFT code (2 atoms): 4 s on 8 vCPUs (AMD EPYC).", "PBEsol single points on r²SCAN's structures, in the DFT code (22 atoms): 273 s on 16 vCPUs (AMD EPYC 9755).", "LDA search for the perfect crystal's volume, in the DFT code (2 atoms): 3 s on 8 vCPUs (AMD EPYC).", "LDA single points on r²SCAN's structures, in the DFT code (22 atoms): 207 s on 16 vCPUs (AMD EPYC 9755)."]}